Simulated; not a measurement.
{"title": "Electromigration barriers: the Al interstitial in Pt2Al3", "crystal": {"formula": "Pt2Al3", "structure": "space group P-3m1", "space group": "P-3m1 (164)", "r²SCAN conventional cell's edges in Å, and its angles": [4.212, 4.212, 5.192, 90.0, 90.0, 120.0]}, "method": "Plane-wave PAW DFT in our DFT code, in a periodic cell of 135 sites, at the perfect crystal's lattice at 0 K, with no spin–orbit coupling or zero-point energy. The learned potential PET-MAD proposed the starting structures, and gives none of the values. Structures and vibrations are r²SCAN's, without spin, with 0.25 eV of Gaussian smearing and k-points about 0.25 Å⁻¹ apart. Energies are single points on an interpolated mesh that is three times as fine, extrapolated from 0.15 eV of smearing to none, each with a search for lower electronic and magnetic states at 0.40 Å⁻¹. PBEsol and RPBE take those structures, scaled to their own volumes of the crystal. The smooth cutoff's middle is 570 eV in r²SCAN and 360 eV in the others. Each energy is corrected to zero pressure, by r²SCAN's stress and bulk modulus.", "lab_check": "This method missed its lab check. The main method differed from the measured values of 12 energies of vacancies' formation and migration by 12% on average; 5 elements' activation energies of self-diffusion by 3% on average; 5 elements' diffusion coefficients at high temperatures by a factor of 6.9 on average (all too low); 7 tracers' activation energies in compounds by 27% on average (5 too high); and 4 tracers' diffusion coefficients in compounds by a factor of 110 on average (all too low). Those are in Al, Co, Cu, Mo, MoSi2, Ni2Si, Ni3Al, NiAl, TiAl and W, and we found no firm value for Ru, Rh or Ir. Only the compounds' tracers were outside our limits. Compounds were taken as exactly stoichiometric, though a slight excess of one element can move their energies by more than these misses.", "our_tests": "In r²SCAN, in five or six crystals of high symmetry, cells of over twice the size moved 24 single defects' formation energies by 2% on average (0.13 eV at most), and 10 vacancies' barriers by 2% (0.08 eV). One of those cells' 9 searches for an interstitial missed its lowest form, by 0.2 eV. Denser k-points moved such energies by under 1% on average, and prefactors by up to threefold. A second search, on another potential, repeated 20 of 20 defects' barriers, and VASP's single points differed on 13 by under 1% on average (0.04 eV at most). A search can still miss a lower form or route. ", "about": "As this defect travels it carries 1 Al atom with it. A migration barrier is the highest saddle of the lowest route found on which the defect advances without end, over the lowest form that has the same atoms, which needn't lie on that route. How much it carries depends on its number too, so the activation energy adds its formation energy, with atoms taken from or given to the bulk. That is an effective energy at 300 °C, with the chemical potentials that the bulk's single defects set at the exact composition. Rates are from classical harmonic transition-state theory, with the forms in equilibrium with each other, and are poor for barriers under about 0.15 eV. All methods use r²SCAN's vibrations of all the free atoms, in which any mode under 1.0 THz counts as that, but for a saddle's unstable one. Diffusion is that of a walk on the listed hops. A hop with no prefactor of its own takes that of r²SCAN's limiting one, and a form with no vibrations of its own takes the entropy of r²SCAN's lowest. The walk's count of parallel paths can be threefold off. The temperatures stand for a working chip, an accelerated test and the hottest step in making its wiring, at zero pressure. The current's force isn't calculated here. Lengths are in Å, volumes in Å³, charges in e and moments in μB. Directions have three indices. Bader charges are rough, and are left out where the program found their basins unstable.", "search": {"about": "The potential tried the extra atom's hops, alone and in exchange with a neighbour. The defect could have at most two further misplaced atoms or empty sites, within about 5 Å. It sought no saddle over 7 eV. r²SCAN screened the likely hops by single points, and refined the lowest routes by climbing-image elastic bands.", "on the potential": {"forms": 2, "elastic bands": 6}, "in r²SCAN": {"single points": 3, "relaxations": 1, "elastic bands": 2}}, "effective formation energy of its lowest form, eV": {"r²SCAN": 1.48, "PBEsol": 1.21, "RPBE": 1.36, "spread": "0.26 eV, or 20% of their mean size"}, "supercell": [[12.636, 0.0, 0.0], [-6.318, 10.9431, 0.0], [0.0, 0.0, 15.5747]], "perfect crystal, in r²SCAN": {"Al": {"mean Bader charge": 2.13, "mean Bader volume": 5.7}, "Pt": {"mean Bader charge": -3.2, "mean Bader volume": 31.3}}, "forms, with energies over each method's lowest": [{"form": 1, "energy, eV": {"r²SCAN": 0.0, "PBEsol": 0.0, "RPBE": 0.0}, "in r²SCAN": {"parts": [{"part": "Al interstitial", "neighbours": {"Al": "6 at 2.70, 2 at 2.87", "Pt": "6 at 2.88"}, "Bader charge": 1.79, "Bader volume": 6.9}], "structure": {"elements, in order": "Al82Pt54", "positions": [[0.0001, 2.4332, 3.3718], [2.1317, 1.2306, 1.8372], [0.0, 0.0, 5.1915], [0.0, 2.4614, 8.5457], [2.1074, 1.2166, 7.0112], [0.0, 0.0, 10.1048], [0.0001, 2.5833, 13.7784], [2.2374, 1.2917, 12.1792], [-2.1091, 3.6386, 0.0149], [-2.1067, 6.079, 3.3642], [0.0001, 4.8727, 1.843], [-2.1068, 3.6491, 5.1915], [-2.1145, 6.0746, 8.5537], [0.0001, 4.867, 7.0226], [-2.0965, 3.6459, 10.3682], [-2.1081, 6.0782, 13.7439], [0.0001, 4.8832, 12.201], [-4.2214, 7.2972, 0.015], [-4.2107, 9.7265, 3.3718], [-2.0981, 8.5067, 1.843], [-4.2112, 7.294, 5.1915], [-4.1864, 9.7123, 8.5457], [-2.103, 8.5096, 7.0227], [-4.2089, 7.3045, 10.3683], [-4.0807, 9.6513, 13.7784], [-2.089, 8.5014, 12.2011], [4.2057, 0.0072, 0.0148], [4.215, 2.4334, 3.3604], [6.318, 1.2059, 1.8293], [4.2137, 0.0, 5.1915], [4.22, 2.4363, 8.54], [6.3181, 1.215, 7.0188], [4.2057, -0.0073, 10.3681], [4.2291, 2.4415, 13.7567], [6.318, 1.2135, 12.2138], [2.1091, 3.6385, 0.0149], [2.1069, 6.079, 3.3641], [4.2034, 4.8686, 1.8293], [2.1069, 3.6491, 5.1915], [2.1146, 6.0745, 8.5537], [4.2113, 4.8641, 7.0188], [2.0966, 3.6458, 10.3682], [2.1082, 6.0783, 13.7439], [4.2099, 4.8648, 12.2139], [0.0, 7.2954, 0.0368], [0.0001, 9.7281, 3.3642], [2.0982, 8.5068, 1.843], [0.0001, 7.2954, 5.186], [0.0001, 9.737, 8.5537], [2.1031, 8.5096, 7.0227], [0.0, 7.2954, 10.3952], [0.0001, 9.7297, 13.7439], [2.089, 8.5015, 12.201], [8.4304, 0.0072, 0.0148], [8.4211, 2.4335, 3.3604], [10.5044, 1.2307, 1.8372], [8.4225, 0.0, 5.1915], [8.4161, 2.4363, 8.54], [10.5288, 1.2167, 7.0112], [8.4303, -0.0073, 10.3681], [8.4072, 2.4416, 13.7567], [10.3986, 1.2916, 12.1793], [6.318, 3.6477, -0.0122], [6.318, 6.0761, 3.3603], [8.4327, 4.8685, 1.8293], [6.318, 3.6477, 5.1969], [6.318, 6.0704, 8.54], [8.4248, 4.8641, 7.0188], [6.3181, 3.6477, 10.3461], [6.318, 6.0598, 13.7567], [8.4261, 4.8648, 12.2139], [4.2215, 7.2973, 0.0148], [4.2108, 9.7266, 3.3717], [6.318, 8.4818, 1.8372], [4.2113, 7.294, 5.1915], [4.1865, 9.7125, 8.5457], [6.318, 8.5098, 7.0113], [4.2089, 7.3046, 10.3682], [4.0809, 9.6514, 13.7785], [6.3181, 8.3597, 12.1793], [0.0001, 0.0, -2.5962], [0.0, 0.0, 0.2776], [0.0001, 2.4398, 0.878], [2.1079, 1.2169, 4.3275], [0.0, 2.434, 6.0555], [2.1131, 1.2199, 9.5049], [0.0001, 2.3395, 11.3008], [2.0265, 1.1697, 14.6568], [-2.1054, 6.0797, 0.8634], [0.0001, 4.8665, 4.3332], [-2.1055, 6.0797, 6.0621], [0.0, 4.8551, 9.53], [-2.1078, 6.0784, 11.2443], [0.0, 4.8872, 14.7202], [-4.205, 9.7231, 0.8782], [-2.1035, 8.5098, 4.3332], [-4.2101, 9.7261, 6.0555], [-2.1134, 8.5156, 9.53], [-4.2918, 9.7734, 11.3008], [-2.0855, 8.4995, 14.7203], [4.2047, 2.4275, 0.853], [6.318, 1.2163, 4.3209], [4.2146, 2.4332, 6.0498], [6.3181, 1.2164, 9.5196], [4.2326, 2.4437, 11.2375], [6.3181, 1.2138, 14.7136], [2.1055, 6.0799, 0.8634], [4.2124, 4.8633, 4.3208], [2.1057, 6.0797, 6.0621], [4.2125, 4.8633, 9.5196], [2.1079, 6.0785, 11.2442], [4.2101, 4.8646, 14.7136], [0.0, 9.7266, 0.8634], [2.1036, 8.5099, 4.3332], [0.0, 9.7267, 6.0621], [2.1135, 8.5155, 9.53], [0.0, 9.7293, 11.2442], [2.0857, 8.4995, 14.7202], [8.4313, 2.4275, 0.8532], [10.5282, 1.217, 4.3275], [8.4215, 2.4333, 6.0497], [10.523, 1.22, 9.5048], [8.4035, 2.4437, 11.2375], [10.6095, 1.1703, 14.6569], [6.318, 6.088, 0.8531], [8.4236, 4.8634, 4.3209], [6.318, 6.0766, 6.0497], [8.4236, 4.8634, 9.5196], [6.3181, 6.0558, 11.2375], [8.4259, 4.8646, 14.7136], [4.205, 9.7232, 0.878], [6.318, 8.5092, 4.3274], [4.2102, 9.7261, 6.0555], [6.318, 8.5031, 9.505], [4.2919, 9.7736, 11.301], [6.3182, 8.6031, 14.6569]]}}}], "hops, with energies likewise": [{"hop": 1, "from form": 1, "to form": 1, "moves": ["Al goes 2.32 Å along about ⟨001⟩, from off the sites to Al's site", "Al goes 2.32 Å along about ⟨001⟩, from Al's site to off the sites"], "saddle, eV": {"r²SCAN": 0.7, "PBEsol": 0.6, "RPBE": 0.55}, "r²SCAN Vineyard prefactor from form 1, THz": 0.67}, {"hop": 2, "from form": 1, "to form": 1, "moves": ["Al goes 2.49 Å, from Al's site to off the sites", "Al goes 2.49 Å along about ⟨2-21⟩, from off the sites to Al's site"], "saddle, eV": {"r²SCAN": 1.2, "PBEsol": 1.03, "RPBE": 0.93}, "r²SCAN Vineyard prefactor from form 1, THz": 1.4}], "directions": {"in the basal plane": {"the hops in one period of r²SCAN's route, each in some orientation and sense": [2], "limiting hop": {"r²SCAN": 2, "PBEsol": 2, "RPBE": 2}, "migration barrier, eV": {"r²SCAN": 1.2, "PBEsol": 1.03, "RPBE": 0.93, "spread": "0.27 eV, or 25% of their mean size"}, "activation energy, with its formation, eV": {"r²SCAN": 2.68, "PBEsol": 2.24, "RPBE": 2.29, "spread": "0.44 eV, or 18% of their mean size"}, "r²SCAN migration volume": 3.6, "rates": {"r²SCAN unstable mode, i THz": 3.4, "r²SCAN Vineyard prefactor from form 1, in the fixed cell, THz": 1.4, "prefactor with thermal expansion, as used, THz": 5.3, "log10 of the passages over one such saddle each way, per second, over the number of defects in the lowest form": {"100 °C": {"r²SCAN": -3.5, "PBEsol": -1.2, "RPBE": 0.1, "spread": 3.6}, "300 °C": {"r²SCAN": 2.2, "PBEsol": 3.7, "RPBE": 4.5, "spread": 2.3}, "400 °C": {"r²SCAN": 3.7, "PBEsol": 5.0, "RPBE": 5.7, "spread": 2.0}}}, "log10 of the defect's own diffusion coefficient at 300 °C, in cm²/s": {"r²SCAN": -12.4, "PBEsol": -10.9, "RPBE": -10.1}, "limiting saddle, in r²SCAN": {"moving atoms": [{"element": "Al", "off the straight line": 0.12, "neighbours": {"Pt": "1 at 2.46, 1 at 2.50, 1 at 2.52", "Al": "1 at 2.58, 1 at 2.67, 1 at 2.69, 1 at 2.75, 1 at 3.04"}, "Bader charge": 1.97, "Bader volume": 6.8}, {"element": "Al", "off the straight line": 0.12, "neighbours": {"Pt": "1 at 2.46, 1 at 2.50, 1 at 2.52", "Al": "1 at 2.58, 1 at 2.67, 1 at 2.69, 1 at 2.75, 1 at 3.04"}, "Bader charge": 1.97, "Bader volume": 6.8}], "structure": {"elements, in order": "Al82Pt54", "positions": [[-0.0001, 2.4317, 3.3766], [2.1141, 1.2061, 1.8498], [-0.0011, -0.0004, 5.2016], [0.0335, 2.4511, 8.5421], [2.1134, 1.2117, 7.0161], [0.0141, -0.0265, 10.0184], [0.2491, 2.5756, 13.8348], [2.1659, 1.1923, 12.2128], [-2.1003, 3.6473, 0.0513], [-2.1097, 6.079, 3.3653], [-0.0044, 4.8754, 1.8498], [-2.1069, 3.6469, 5.2017], [-2.1141, 6.1244, 8.5387], [0.0001, 4.8721, 7.0161], [-2.1219, 3.6732, 10.0184], [-2.1144, 6.0886, 13.7551], [0.0095, 4.9272, 12.2128], [-4.2234, 7.2888, 0.0087], [-4.2142, 9.7242, 3.3653], [-2.1092, 8.5094, 1.8331], [-4.2149, 7.2937, 5.1936], [-4.1772, 9.6977, 8.5387], [-2.0928, 8.5189, 7.0134], [-4.2035, 7.3003, 10.3703], [-4.2083, 9.7153, 13.7551], [-2.1224, 8.5018, 12.2047], [4.2088, -0.0189, 0.0337], [4.2153, 2.43, 3.3726], [6.3261, 1.205, 1.8425], [4.215, -0.0007, 5.184], [4.2238, 2.4374, 8.5512], [6.3107, 1.209, 7.0241], [4.2088, -0.0051, 10.3832], [4.2127, 2.4449, 13.7541], [6.2865, 1.1999, 12.207], [2.1313, 3.6623, 0.0952], [2.1062, 6.0832, 3.3726], [4.2121, 4.8636, 1.8475], [2.1048, 3.647, 5.1916], [2.1167, 6.0869, 8.5512], [4.2055, 4.8598, 7.0208], [2.1011, 3.6449, 10.381], [2.1177, 6.0735, 13.7541], [4.21, 4.8624, 12.2178], [-0.0179, 7.3021, 0.0337], [-0.0042, 9.7247, 3.3645], [2.1006, 8.5237, 1.8425], [0.0009, 7.2983, 5.184], [0.0185, 9.7378, 8.5601], [2.0965, 8.5084, 7.0241], [-0.006, 7.2951, 10.3832], [-0.0228, 9.714, 13.7459], [2.0764, 8.4919, 12.207], [8.4383, 0.0082, -0.0143], [8.4319, 2.4263, 3.3644], [10.5327, 1.2174, 1.8297], [8.4265, 0.0014, 5.1971], [8.3863, 2.4048, 8.5495], [10.5305, 1.2161, 7.0437], [8.4571, 0.0191, 10.4854], [8.2279, 2.4234, 13.7864], [10.4657, 2.7205, 12.5364], [6.3112, 3.6482, 0.0373], [6.3168, 6.0788, 3.3694], [8.4243, 4.8667, 1.8371], [6.3193, 3.6435, 5.1938], [6.3004, 6.0693, 8.5294], [8.4211, 4.8637, 7.0096], [6.3044, 3.6546, 10.3704], [6.3027, 6.0706, 13.7576], [8.39, 4.9138, 12.2148], [4.2091, 7.2892, 0.0372], [4.2112, 9.7367, 3.3644], [6.3209, 8.5099, 1.8371], [4.2091, 7.2986, 5.1938], [4.1698, 9.708, 8.5495], [6.3166, 8.5087, 7.0096], [4.2112, 7.2801, 10.3704], [4.1066, 9.5615, 13.7864], [6.3445, 8.4568, 12.2147], [-0.8352, 0.4078, -3.0383], [0.0025, 0.0051, 0.0513], [0.0029, 2.4335, 0.8827], [2.1065, 1.2146, 4.3351], [-0.0023, 2.4304, 6.0604], [2.1093, 1.2228, 9.5178], [-0.0206, 2.4199, 11.3028], [2.1352, 1.2086, 14.7285], [-2.111, 6.0747, 0.8657], [-0.0008, 4.8647, 4.3351], [-2.1056, 6.0836, 6.0536], [0.0076, 4.863, 9.5178], [-2.1132, 6.0401, 11.2574], [0.0083, 4.8925, 14.7285], [-4.2187, 9.7252, 0.8657], [-2.1075, 8.5104, 4.3261], [-4.2083, 9.7255, 6.0536], [-2.0975, 8.5162, 9.5216], [-4.2497, 9.7407, 11.2574], [-2.1206, 8.5029, 14.7077], [4.222, 2.4276, 0.8814], [6.3239, 1.214, 4.3316], [4.2139, 2.429, 6.0612], [6.3206, 1.2171, 9.5303], [4.2025, 2.4303, 11.2469], [6.283, 1.1958, 14.7264], [2.1075, 6.0902, 0.8814], [4.2073, 4.8609, 4.3353], [2.1045, 6.0825, 6.0612], [4.2069, 4.8606, 9.5228], [2.0999, 6.0719, 11.2469], [4.2129, 4.8641, 14.7188], [0.0028, 9.7288, 0.8648], [2.1073, 8.5173, 4.3316], [0.0017, 9.7282, 6.0615], [2.1084, 8.5129, 9.5303], [-0.0015, 9.7263, 11.2484], [2.0711, 8.491, 14.7264], [8.4479, 2.4174, 0.8545], [10.5309, 1.2164, 4.3322], [8.426, 2.4264, 6.0631], [10.5261, 1.2136, 9.5489], [8.3874, 2.4897, 11.2444], [10.5894, 1.2501, 14.5844], [6.3107, 6.0753, 0.8809], [8.4246, 4.8566, 4.3259], [6.3122, 6.0761, 6.0424], [8.4046, 4.8879, 9.4959], [6.3159, 6.0783, 11.2401], [8.4172, 4.8585, 14.7162], [4.2116, 9.755, 0.8545], [6.3122, 8.5153, 4.3259], [4.2083, 9.7316, 6.0631], [6.3294, 8.4822, 9.4959], [4.2439, 9.6665, 11.2444], [6.3102, 8.5079, 14.7162]]}}}, "along c": {"the hops in one period of r²SCAN's route, each in some orientation and sense": [1], "limiting hop": {"r²SCAN": 1, "PBEsol": 1, "RPBE": 1}, "migration barrier, eV": {"r²SCAN": 0.7, "PBEsol": 0.6, "RPBE": 0.55, "spread": "0.15 eV, or 24% of their mean size"}, "activation energy, with its formation, eV": {"r²SCAN": 2.17, "PBEsol": 1.81, "RPBE": 1.91, "spread": "0.36 eV, or 18% of their mean size"}, "r²SCAN migration volume": 3.5, "rates": {"r²SCAN unstable mode, i THz": 3.0, "r²SCAN Vineyard prefactor from form 1, in the fixed cell, THz": 0.67, "prefactor with thermal expansion, as used, THz": 2.4, "log10 of the passages over one such saddle each way, per second, over the number of defects in the lowest form": {"100 °C": {"r²SCAN": 3.0, "PBEsol": 4.2, "RPBE": 5.0, "spread": 2.0}, "300 °C": {"r²SCAN": 6.3, "PBEsol": 7.1, "RPBE": 7.6, "spread": 1.3}, "400 °C": {"r²SCAN": 7.2, "PBEsol": 7.9, "RPBE": 8.3, "spread": 1.1}}}, "log10 of the defect's own diffusion coefficient at 300 °C, in cm²/s": {"r²SCAN": -8.3, "PBEsol": -7.5, "RPBE": -7.0}, "limiting saddle, in r²SCAN": {"moving atoms": [{"element": "Al", "off the straight line": 0.0, "neighbours": {"Pt": "3 at 2.44", "Al": "3 at 2.66, 1 at 2.69"}, "Bader charge": 1.97, "Bader volume": 6.5}, {"element": "Al", "off the straight line": 0.0, "neighbours": {"Pt": "3 at 2.44", "Al": "3 at 2.66, 1 at 2.69"}, "Bader charge": 1.97, "Bader volume": 6.5}], "structure": {"elements, in order": "Al82Pt54", "positions": [[0.0001, 2.4461, 3.3867], [2.2593, 1.3043, 1.864], [0.0, 0.0, 5.2123], [0.0, 2.4345, 8.5485], [2.1084, 1.2172, 7.0261], [0.0, 0.0, 10.3624], [0.0, 2.6087, 13.7106], [2.1184, 1.2231, 12.1879], [-2.1045, 3.6452, 0.0], [-2.1061, 6.0794, 3.3625], [0.0, 4.861, 1.8371], [-2.1077, 3.6485, 5.2003], [-2.1081, 6.0783, 8.5467], [0.0, 4.8654, 7.0182], [-2.1058, 3.6496, 10.3742], [-2.1132, 6.0753, 13.7444], [0.0, 4.9124, 12.1942], [-4.2134, 7.2979, 0.0], [-4.1996, 9.72, 3.3867], [-2.1083, 8.5127, 1.8371], [-4.2122, 7.2935, 5.2003], [-4.2096, 9.7259, 8.5485], [-2.1044, 8.5104, 7.0182], [-4.2103, 7.2946, 10.3742], [-4.0587, 9.6387, 13.7106], [-2.0637, 8.4869, 12.1942], [4.2092, 0.0, -0.0001], [4.2543, 2.4562, 3.3804], [6.3181, 1.2076, 1.8302], [4.2136, 0.0011, 5.2003], [4.2136, 2.4327, 8.5564], [6.3181, 1.2135, 7.0279], [4.2136, -0.0011, 10.3743], [4.2098, 2.4305, 13.7375], [6.3181, 1.2157, 12.2121], [2.1046, 3.6452, 0.0], [2.1062, 6.0794, 3.3625], [4.2049, 4.8677, 1.8302], [2.1078, 3.6485, 5.2003], [2.1081, 6.0783, 8.5467], [4.21, 4.8648, 7.0279], [2.1059, 3.6496, 10.3742], [2.1132, 6.0753, 13.7444], [4.2119, 4.8637, 12.2121], [0.0, 7.2954, 0.0538], [0.0, 9.7273, 3.3625], [2.1084, 8.5126, 1.8371], [0.0, 7.2954, 5.1932], [0.0, 9.7296, 8.5467], [2.1045, 8.5104, 7.0182], [0.0, 7.2954, 10.3456], [0.0, 9.7355, 13.7444], [2.0638, 8.4869, 12.1942], [8.4269, 0.0, 0.0], [8.3818, 2.4562, 3.3804], [10.3768, 1.3043, 1.864], [8.4225, 0.0011, 5.2003], [8.4225, 2.4327, 8.5564], [10.5277, 1.2172, 7.0261], [8.4225, -0.0011, 10.3742], [8.4264, 2.4304, 13.7375], [10.5177, 1.223, 12.1879], [6.3181, 3.6477, -0.0539], [6.318, 6.0307, 3.3804], [8.4312, 4.8677, 1.8302], [6.3181, 3.6477, 5.229], [6.318, 6.0777, 8.5564], [8.4261, 4.8648, 7.0279], [6.3181, 3.6477, 10.3814], [6.3181, 6.0821, 13.7375], [8.4242, 4.8637, 12.2121], [4.2135, 7.2979, 0.0], [4.1997, 9.72, 3.3867], [6.3181, 8.3344, 1.864], [4.2122, 7.2935, 5.2004], [4.2097, 9.7258, 8.5485], [6.3181, 8.5086, 7.0261], [4.2103, 7.2946, 10.3742], [4.0588, 9.6387, 13.7106], [6.318, 8.497, 12.1879], [0.0001, -0.0001, -1.3475], [0.0, 0.0001, 1.3474], [0.0, 2.4006, 0.8839], [2.1132, 1.22, 4.3348], [0.0, 2.4301, 6.0565], [2.1046, 1.215, 9.5181], [0.0, 2.44, 11.2398], [2.079, 1.2002, 14.6907], [-2.1078, 6.0785, 0.8644], [0.0, 4.8632, 4.3268], [-2.1073, 6.0787, 6.0511], [0.0, 4.8661, 9.5101], [-2.1038, 6.0808, 11.246], [0.0, 4.8813, 14.7271], [-4.2392, 9.7429, 0.8839], [-2.1063, 8.5115, 4.3268], [-4.2134, 9.728, 6.0565], [-2.1038, 8.5101, 9.5101], [-4.2049, 9.7231, 11.2397], [-2.0906, 8.5025, 14.7272], [4.2274, 2.4406, 0.8474], [6.3181, 1.2184, 4.3286], [4.2142, 2.433, 6.0644], [6.3181, 1.2143, 9.5235], [4.2117, 2.4316, 11.2478], [6.3181, 1.2138, 14.7102], [2.1079, 6.0785, 0.8644], [4.2142, 4.8623, 4.3286], [2.1074, 6.0787, 6.0511], [4.2107, 4.8644, 9.5235], [2.1039, 6.0808, 11.246], [4.2102, 4.8646, 14.7102], [0.0, 9.7293, 0.8644], [2.1064, 8.5115, 4.3268], [0.0, 9.7288, 6.0511], [2.1039, 8.5101, 9.5101], [0.0, 9.7247, 11.246], [2.0907, 8.5025, 14.7272], [8.4088, 2.4406, 0.8474], [10.523, 1.22, 4.3348], [8.4219, 2.433, 6.0645], [10.5315, 1.215, 9.5181], [8.4244, 2.4316, 11.2478], [10.5573, 1.2002, 14.6907], [6.3181, 6.0618, 0.8474], [8.4219, 4.8623, 4.3286], [6.3181, 6.077, 6.0644], [8.4254, 4.8644, 9.5235], [6.3181, 6.0799, 11.2478], [8.4259, 4.8646, 14.7102], [4.2391, 9.7428, 0.8839], [6.3181, 8.5031, 4.3348], [4.2135, 9.728, 6.0565], [6.3181, 8.513, 9.5181], [4.2049, 9.7231, 11.2398], [6.3181, 8.5426, 14.6907]]}}}}, "for reference, copper's vacancy, calculated alike": {"migration barrier, eV": {"r²SCAN": 0.81, "PBEsol": 0.82, "RPBE": 0.69}, "activation energy, with its formation, eV": {"r²SCAN": 1.96, "PBEsol": 2.07, "RPBE": 1.68}}, "run_times": ["r²SCAN relaxation of the crystal, and its stresses in each functional, in our DFT code (5 atoms): 61 s on 16 vCPUs (AMD EPYC).", "r²SCAN relaxation in our DFT code (135 atoms): 9 s on one H200.", "r²SCAN single point, with a search for lower electronic states, in our DFT code (135 atoms): 25 s on one H200.", "PBEsol single point, with a search for lower electronic states, in our DFT code (135 atoms): 12 s on one H200.", "RPBE single point, with a search for lower electronic states, in our DFT code (135 atoms): 14 s on one H200.", "r²SCAN vibrations in our DFT code, 2 runs (135 atoms): 17 to 21 s each on one H200.", "search for forms and paths on a learned potential (136 atoms): 408 s on 16 vCPUs (AMD EPYC).", "r²SCAN single points on proposed structures in our DFT code (136 atoms): 160 s on 16 vCPUs (AMD EPYC).", "r²SCAN relaxation in our DFT code (136 atoms): 324 s on 16 vCPUs (Intel Xeon).", "r²SCAN climbing-image elastic band in our DFT code, 2 runs (136 atoms): 584 to 2,214 s each on 16 vCPUs (AMD EPYC, Intel Xeon).", "r²SCAN single point, with a search for lower electronic states, in our DFT code, 3 runs (136 atoms): 26 to 27 s each on one H100.", "PBEsol single point, with a search for lower electronic states, in our DFT code, 3 runs (136 atoms): 15 to 22 s each on one H100.", "RPBE single point, with a search for lower electronic states, in our DFT code, 3 runs (136 atoms): 15 to 19 s each on one H100.", "r²SCAN vibrations, for some of the atoms, in our DFT code, 10 runs (136 atoms): 136 to 237 s each on one H100."]}